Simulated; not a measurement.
{"series": "Whole layers of Re", "what_changes": "the substrate", "about": "These values are gathered from the members' own records, and the series may have further members that aren't given here. A pair of members is compared in the methods that have both. The methods disagree on it if two put it in opposite orders, each by more than any stated margin, and it's otherwise too close to tell if one is within that margin. Signs are counted likewise. A percentage is null where the mean size is within the margin. Agreement between methods doesn't show that they're right.", "quantities": [{"quantity": "layer 1's energy per atom over the bulk metal, in eV", "methods_and_checks": ["Slab DFT in our DFT code, on pseudomorphic layers in the face's smallest cell, whose stacking r²SCAN+rVV10 chose and each method relaxed (VASP's values are single points). A negative first layer wets. This method missed our own mark against measurements. In r²SCAN+rVV10 the first layer's sign gave the observed growth in 29 of 35 pairs, and wrongly said 'wets' in 1 and 'does not wet' in 5, while guessing that metals alone are wetted gets 29. Most of the latter misses are cobalt's. Real growth needn't be in equilibrium, and no nitride or carbide was among those pairs. On twelve of their own faces, metals' layers, which should be zero, were within 0.04 eV of it (about 1% of their cohesive energies). The smallest cell can hold a layer that isn't stable. "], "members": [{"member": "Ag(100)", "r²SCAN+rVV10": 3.04, "PBEsol": 2.93, "rev-vdW-DF2": 2.97, "RPBE": 3.2}, {"member": "Ag(110)", "r²SCAN+rVV10": 3.87, "PBEsol": 3.85, "rev-vdW-DF2": 3.83, "RPBE": 3.92}, {"member": "Ag(111)", "r²SCAN+rVV10": 2.31, "PBEsol": 2.16, "rev-vdW-DF2": 2.23, "RPBE": 2.48}, {"member": "Al(100)", "r²SCAN+rVV10": 1.65, "PBEsol": 1.68, "rev-vdW-DF2": 1.66, "RPBE": 1.5}, {"member": "Al(110)", "r²SCAN+rVV10": 1.36, "PBEsol": 1.36, "rev-vdW-DF2": 1.29, "RPBE": 1.14}, {"member": "Al(111)", "r²SCAN+rVV10": 1.06, "PBEsol": 1.09, "rev-vdW-DF2": 1.09, "RPBE": 0.95}, {"member": "Au(100)", "r²SCAN+rVV10": 2.72, "PBEsol": 2.66, "rev-vdW-DF2": 2.69, "RPBE": 2.82}, {"member": "Au(110)", "note": "A stack of 1 under which the substrate had torn or sheared, by over 0.8 Å, was 0.07 eV lower in r²SCAN+rVV10, and was set aside. Its own record lists doubts.", "r²SCAN+rVV10": 3.19, "PBEsol": 3.11, "rev-vdW-DF2": 3.07, "RPBE": 3.15}, {"member": "Au(111)", "r²SCAN+rVV10": 2.16, "PBEsol": 2.04, "rev-vdW-DF2": 2.08, "RPBE": 2.22}, {"member": "Cu(100)", "note": "Its own record lists doubts.", "r²SCAN+rVV10": 1.21, "PBEsol": 1.21, "rev-vdW-DF2": 1.23, "RPBE": 1.27}, {"member": "Cu(110)", "r²SCAN+rVV10": 2.16, "PBEsol": 2.14, "rev-vdW-DF2": 2.17, "RPBE": 2.22}, {"member": "Cu(111)", "r²SCAN+rVV10": 1.18, "PBEsol": 1.14, "rev-vdW-DF2": 1.12, "RPBE": 1.03}, {"member": "Fe(100)", "r²SCAN+rVV10": 0.88, "PBEsol": 0.44, "rev-vdW-DF2": 0.49, "RPBE": 0.65}, {"member": "Hf(0001)", "note": "Its own record lists doubts.", "r²SCAN+rVV10": 1.27, "PBEsol": 1.29, "rev-vdW-DF2": 1.19, "RPBE": 1.14}, {"member": "Ir(100)", "r²SCAN+rVV10": 0.34, "PBEsol": 0.35, "rev-vdW-DF2": 0.35, "RPBE": 0.4}, {"member": "Ir(110)", "r²SCAN+rVV10": 0.01, "PBEsol": 0.07, "rev-vdW-DF2": 0.07, "RPBE": 0.12}, {"member": "Ir(111)", "r²SCAN+rVV10": 0.09, "PBEsol": 0.11, "rev-vdW-DF2": 0.11, "RPBE": 0.14}, {"member": "Mg(0001)", "r²SCAN+rVV10": 3.35, "PBEsol": 3.33, "rev-vdW-DF2": 3.16, "RPBE": 3.06}, {"member": "Mo(100)", "note": "Its own record lists doubts.", "r²SCAN+rVV10": 0.1, "PBEsol": 0.13, "rev-vdW-DF2": 0.09, "RPBE": 0.1}, {"member": "Mo(110)", "r²SCAN+rVV10": 0.19, "PBEsol": 0.22, "rev-vdW-DF2": 0.2, "RPBE": 0.19}, {"member": "Nb(100)", "r²SCAN+rVV10": 0.5, "PBEsol": 0.49, "rev-vdW-DF2": 0.41, "RPBE": 0.4}, {"member": "Nb(110)", "r²SCAN+rVV10": 0.33, "PBEsol": 0.35, "rev-vdW-DF2": 0.3, "RPBE": 0.26}, {"member": "Os(0001)", "r²SCAN+rVV10": -0.15, "PBEsol": -0.13, "rev-vdW-DF2": -0.12, "RPBE": -0.11}, {"member": "Pd(100)", "note": "Its own record lists doubts.", "r²SCAN+rVV10": 1.37, "PBEsol": 1.21, "rev-vdW-DF2": 1.24, "RPBE": 1.41}, {"member": "Pd(110)", "note": "Its own record lists doubts.", "r²SCAN+rVV10": 1.63, "PBEsol": 1.47, "rev-vdW-DF2": 1.48, "RPBE": 1.64}, {"member": "Pd(111)", "note": "Its own record lists doubts.", "r²SCAN+rVV10": 0.84, "PBEsol": 0.72, "rev-vdW-DF2": 0.77, "RPBE": 0.9}, {"member": "Pt(100)", "r²SCAN+rVV10": 0.97, "PBEsol": 0.92, "rev-vdW-DF2": 0.94, "RPBE": 1.02}, {"member": "Pt(110)", "note": "Its own record lists doubts.", "r²SCAN+rVV10": 0.84, "PBEsol": 0.84, "rev-vdW-DF2": 0.84, "RPBE": 0.91}, {"member": "Pt(111)", "note": "Its own record lists doubts.", "r²SCAN+rVV10": 0.57, "PBEsol": 0.55, "rev-vdW-DF2": 0.57, "RPBE": 0.63}, {"member": "Rh(100)", "r²SCAN+rVV10": 0.6, "PBEsol": 0.56, "rev-vdW-DF2": 0.57, "RPBE": 0.64}, {"member": "Rh(110)", "note": "Its own record lists doubts.", "r²SCAN+rVV10": 0.53, "PBEsol": 0.48, "rev-vdW-DF2": 0.47, "RPBE": 0.55}, {"member": "Rh(111)", "note": "Its own record lists doubts.", "r²SCAN+rVV10": 0.22, "PBEsol": 0.2, "rev-vdW-DF2": 0.22, "RPBE": 0.26}, {"member": "Ta(100)", "r²SCAN+rVV10": 0.19, "PBEsol": 0.25, "rev-vdW-DF2": 0.18, "RPBE": 0.15}, {"member": "Ta(110)", "r²SCAN+rVV10": 0.06, "PBEsol": 0.15, "rev-vdW-DF2": 0.11, "RPBE": 0.06}, {"member": "Ti(0001)", "note": "Its own record lists doubts.", "r²SCAN+rVV10": 0.39, "PBEsol": 0.3, "rev-vdW-DF2": 0.25, "RPBE": 0.27}, {"member": "V(100)", "note": "Its own record lists doubts.", "r²SCAN+rVV10": 0.14, "PBEsol": 0.15, "rev-vdW-DF2": 0.09, "RPBE": 0.12}, {"member": "V(110)", "note": "Its own record lists doubts.", "r²SCAN+rVV10": -0.29, "PBEsol": -0.19, "rev-vdW-DF2": -0.2, "RPBE": -0.26}, {"member": "W(100)", "note": "Its own record lists doubts.", "r²SCAN+rVV10": -0.47, "PBEsol": -0.33, "rev-vdW-DF2": -0.34, "RPBE": -0.39}, {"member": "W(110)", "r²SCAN+rVV10": -0.02, "PBEsol": 0.05, "rev-vdW-DF2": 0.04, "RPBE": 0.01}, {"member": "Zr(0001)", "note": "Its own record lists doubts.", "r²SCAN+rVV10": 1.5, "PBEsol": 1.43, "rev-vdW-DF2": 1.32, "RPBE": 1.24}, {"member": "bare MgO(100)", "r²SCAN+rVV10": 4.22, "PBEsol": 4.19, "rev-vdW-DF2": 4.01}, {"member": "bare TaC(100)", "r²SCAN+rVV10": 1.98, "PBEsol": 1.9, "rev-vdW-DF2": 1.8, "RPBE": 1.82}, {"member": "bare TiC(100)", "r²SCAN+rVV10": 1.99, "PBEsol": 1.88, "rev-vdW-DF2": 1.75, "RPBE": 1.75}, {"member": "bare WC(0001), ending in W", "note": "Its own record lists doubts.", "r²SCAN+rVV10": 0.48, "PBEsol": 0.48, "rev-vdW-DF2": 0.41, "RPBE": 0.4}, {"member": "bare ZrN(100)", "r²SCAN+rVV10": 2.84, "PBEsol": 2.85, "rev-vdW-DF2": 2.67, "RPBE": 2.68}, {"member": "bare cubic TaN(100)", "note": "Its own record lists doubts.", "r²SCAN+rVV10": 1.73, "PBEsol": 1.95, "rev-vdW-DF2": 1.8, "RPBE": 1.76}, {"member": "bare θ-TaN(0001), ending in Ta", "note": "Its own record lists doubts.", "r²SCAN+rVV10": 0.25, "PBEsol": 0.34, "rev-vdW-DF2": 0.28, "RPBE": 0.24}, {"member": "monolayer MoS₂", "r²SCAN+rVV10": 3.71, "PBEsol": 3.43, "rev-vdW-DF2": 3.53}, {"member": "monolayer WSe₂", "note": "A stack of 1 under which the substrate had torn or sheared, by over 0.8 Å, was 0.20 eV lower in r²SCAN+rVV10, and was set aside. Its own record lists doubts.", "r²SCAN+rVV10": 4.95, "PBEsol": 4.81, "rev-vdW-DF2": 4.85}, {"member": "monolayer WS₂", "r²SCAN+rVV10": 4.02, "PBEsol": 3.74, "rev-vdW-DF2": 3.84}], "agreement": {"margin": 0.04, "PBEsol against r²SCAN+rVV10": {"on_each_member's_sign": {"agree": 48, "disagree": 0, "too_close_to_tell": 2}, "on_each_pair's_order": {"agree": 1182, "disagree": 9, "too_close_to_tell": 34}, "mean_difference": -0.0342, "mean_absolute_difference_as_percent_of_the_mean_size": 5.5, "mean_absolute_difference_in_changes_between_members_as_percent_of_their_mean_size": 7.7}, "rev-vdW-DF2 against r²SCAN+rVV10": {"on_each_member's_sign": {"agree": 48, "disagree": 0, "too_close_to_tell": 2}, "on_each_pair's_order": {"agree": 1181, "disagree": 5, "too_close_to_tell": 39}, "mean_difference": -0.0578, "mean_absolute_difference_as_percent_of_the_mean_size": 5.9, "mean_absolute_difference_in_changes_between_members_as_percent_of_their_mean_size": 7.3}, "RPBE against r²SCAN+rVV10": {"on_each_member's_sign": {"agree": 44, "disagree": 0, "too_close_to_tell": 2}, "on_each_pair's_order": {"agree": 982, "disagree": 10, "too_close_to_tell": 43}, "mean_difference": -0.0239, "mean_absolute_difference_as_percent_of_the_mean_size": 7.7, "mean_absolute_difference_in_changes_between_members_as_percent_of_their_mean_size": 10.4}}}, {"quantity": "layer 2's energy per atom over the bulk metal, in eV", "methods_and_checks": ["Slab DFT in our DFT code, on pseudomorphic layers in the face's smallest cell, whose stacking r²SCAN+rVV10 chose and each method relaxed (VASP's values are single points). A negative first layer wets. This method missed our own mark against measurements. In r²SCAN+rVV10 the first layer's sign gave the observed growth in 29 of 35 pairs, and wrongly said 'wets' in 1 and 'does not wet' in 5, while guessing that metals alone are wetted gets 29. Most of the latter misses are cobalt's. Real growth needn't be in equilibrium, and no nitride or carbide was among those pairs. On twelve of their own faces, metals' layers, which should be zero, were within 0.04 eV of it (about 1% of their cohesive energies). The smallest cell can hold a layer that isn't stable. "], "members": [{"member": "Ag(100)", "r²SCAN+rVV10": -0.89, "PBEsol": -0.85, "rev-vdW-DF2": -0.95, "RPBE": -1.23}, {"member": "Ag(110)", "r²SCAN+rVV10": -0.83, "PBEsol": -0.89, "rev-vdW-DF2": -0.86, "RPBE": -0.72}, {"member": "Ag(111)", "r²SCAN+rVV10": -0.77, "PBEsol": -0.73, "rev-vdW-DF2": -0.72, "RPBE": -0.74}, {"member": "Al(100)", "r²SCAN+rVV10": -0.37, "PBEsol": -0.45, "rev-vdW-DF2": -0.43, "RPBE": -0.44}, {"member": "Al(110)", "r²SCAN+rVV10": 0.29, "PBEsol": 0.34, "rev-vdW-DF2": 0.39, "RPBE": 0.3}, {"member": "Al(111)", "r²SCAN+rVV10": -0.46, "PBEsol": -0.46, "rev-vdW-DF2": -0.44, "RPBE": -0.44}, {"member": "Au(100)", "r²SCAN+rVV10": -0.83, "PBEsol": -0.83, "rev-vdW-DF2": -0.91, "RPBE": -1.03}, {"member": "Au(110)", "note": "A stack of 1 under which the substrate had torn or sheared, by over 0.8 Å, was 0.07 eV lower in r²SCAN+rVV10, and was set aside. Its own record lists doubts.", "r²SCAN+rVV10": -0.35, "PBEsol": -0.34, "rev-vdW-DF2": -0.3, "RPBE": -0.22}, {"member": "Au(111)", "r²SCAN+rVV10": -0.81, "PBEsol": -0.76, "rev-vdW-DF2": -0.75, "RPBE": -0.75}, {"member": "Cu(100)", "note": "Its own record lists doubts.", "r²SCAN+rVV10": 0.88, "PBEsol": 0.85, "rev-vdW-DF2": 0.78, "RPBE": 0.66}, {"member": "Cu(110)", "r²SCAN+rVV10": -0.14, "PBEsol": -0.13, "rev-vdW-DF2": -0.24, "RPBE": -0.41}, {"member": "Cu(111)", "r²SCAN+rVV10": 0.75, "PBEsol": 0.7, "rev-vdW-DF2": 0.55, "RPBE": 0.32}, {"member": "Fe(100)", "r²SCAN+rVV10": 0.08, "PBEsol": 0.22, "rev-vdW-DF2": 0.2, "RPBE": 0.13}, {"member": "Hf(0001)", "note": "Its own record lists doubts.", "r²SCAN+rVV10": 0.71, "PBEsol": 0.64, "rev-vdW-DF2": 0.64, "RPBE": 0.67}, {"member": "Ir(100)", "r²SCAN+rVV10": -0.03, "PBEsol": -0.02, "rev-vdW-DF2": -0.03, "RPBE": -0.03}, {"member": "Ir(110)", "r²SCAN+rVV10": 0.16, "PBEsol": 0.13, "rev-vdW-DF2": 0.13, "RPBE": 0.15}, {"member": "Ir(111)", "r²SCAN+rVV10": -0.19, "PBEsol": -0.18, "rev-vdW-DF2": -0.19, "RPBE": -0.19}, {"member": "Mg(0001)", "r²SCAN+rVV10": -0.37, "PBEsol": -0.38, "rev-vdW-DF2": -0.35, "RPBE": -0.43}, {"member": "Mo(100)", "note": "Its own record lists doubts.", "r²SCAN+rVV10": 0.2, "PBEsol": 0.26, "rev-vdW-DF2": 0.25, "RPBE": 0.22}, {"member": "Mo(110)", "r²SCAN+rVV10": 0.19, "PBEsol": 0.21, "rev-vdW-DF2": 0.2, "RPBE": 0.19}, {"member": "Nb(100)", "r²SCAN+rVV10": 0.33, "PBEsol": 0.33, "rev-vdW-DF2": 0.33, "RPBE": 0.32}, {"member": "Nb(110)", "r²SCAN+rVV10": 0.62, "PBEsol": 0.59, "rev-vdW-DF2": 0.58, "RPBE": 0.59}, {"member": "Os(0001)", "r²SCAN+rVV10": -0.06, "PBEsol": -0.05, "rev-vdW-DF2": -0.06, "RPBE": -0.06}, {"member": "Pd(100)", "note": "Its own record lists doubts.", "r²SCAN+rVV10": -0.25, "PBEsol": -0.23, "rev-vdW-DF2": -0.25, "RPBE": -0.32}, {"member": "Pd(110)", "note": "Its own record lists doubts.", "r²SCAN+rVV10": -0.36, "PBEsol": -0.32, "rev-vdW-DF2": -0.33, "RPBE": -0.32}, {"member": "Pd(111)", "note": "Its own record lists doubts.", "r²SCAN+rVV10": -0.38, "PBEsol": -0.33, "rev-vdW-DF2": -0.36, "RPBE": -0.4}, {"member": "Pt(100)", "r²SCAN+rVV10": -0.27, "PBEsol": -0.25, "rev-vdW-DF2": -0.27, "RPBE": -0.28}, {"member": "Pt(110)", "note": "Its own record lists doubts.", "r²SCAN+rVV10": -0.02, "PBEsol": 0.0, "rev-vdW-DF2": 0.0, "RPBE": 0.02}, {"member": "Pt(111)", "note": "Its own record lists doubts.", "r²SCAN+rVV10": -0.42, "PBEsol": -0.38, "rev-vdW-DF2": -0.4, "RPBE": -0.4}, {"member": "Rh(100)", "r²SCAN+rVV10": 0.05, "PBEsol": 0.05, "rev-vdW-DF2": 0.03, "RPBE": 0.02}, {"member": "Rh(110)", "note": "Its own record lists doubts.", "r²SCAN+rVV10": 0.05, "PBEsol": 0.06, "rev-vdW-DF2": 0.04, "RPBE": 0.06}, {"member": "Rh(111)", "note": "Its own record lists doubts.", "r²SCAN+rVV10": -0.08, "PBEsol": -0.06, "rev-vdW-DF2": -0.09, "RPBE": -0.11}, {"member": "Ta(100)", "r²SCAN+rVV10": 0.35, "PBEsol": 0.38, "rev-vdW-DF2": 0.38, "RPBE": 0.36}, {"member": "Ta(110)", "r²SCAN+rVV10": 0.65, "PBEsol": 0.63, "rev-vdW-DF2": 0.61, "RPBE": 0.63}, {"member": "Ti(0001)", "note": "Its own record lists doubts.", "r²SCAN+rVV10": 0.32, "PBEsol": 0.26, "rev-vdW-DF2": 0.26, "RPBE": 0.31}, {"member": "V(100)", "note": "Its own record lists doubts.", "r²SCAN+rVV10": 0.0, "PBEsol": 0.03, "rev-vdW-DF2": 0.06, "RPBE": 0.02}, {"member": "V(110)", "note": "Its own record lists doubts.", "r²SCAN+rVV10": 0.5, "PBEsol": 0.53, "rev-vdW-DF2": 0.52, "RPBE": 0.48}, {"member": "W(100)", "note": "Its own record lists doubts.", "r²SCAN+rVV10": 0.3, "PBEsol": 0.33, "rev-vdW-DF2": 0.33, "RPBE": 0.3}, {"member": "W(110)", "r²SCAN+rVV10": 0.19, "PBEsol": 0.21, "rev-vdW-DF2": 0.21, "RPBE": 0.19}, {"member": "Zr(0001)", "note": "Its own record lists doubts.", "r²SCAN+rVV10": 0.76, "PBEsol": 0.74, "rev-vdW-DF2": 0.72, "RPBE": 0.71}, {"member": "bare MgO(100)", "r²SCAN+rVV10": -1.56, "PBEsol": -1.57, "rev-vdW-DF2": -1.47}, {"member": "bare TaC(100)", "r²SCAN+rVV10": -0.54, "PBEsol": -0.51, "rev-vdW-DF2": -0.49, "RPBE": -0.5}, {"member": "bare TiC(100)", "r²SCAN+rVV10": -1.03, "PBEsol": -0.98, "rev-vdW-DF2": -0.93, "RPBE": -0.91}, {"member": "bare WC(0001), ending in W", "note": "Its own record lists doubts.", "r²SCAN+rVV10": -0.26, "PBEsol": -0.25, "rev-vdW-DF2": -0.29, "RPBE": -0.35}, {"member": "bare ZrN(100)", "r²SCAN+rVV10": -1.02, "PBEsol": -1.0, "rev-vdW-DF2": -0.99, "RPBE": -1.0}, {"member": "bare cubic TaN(100)", "note": "Its own record lists doubts.", "r²SCAN+rVV10": -0.55, "PBEsol": -0.43, "rev-vdW-DF2": -0.57, "RPBE": -0.67}, {"member": "bare θ-TaN(0001), ending in Ta", "note": "Its own record lists doubts.", "r²SCAN+rVV10": -0.02, "PBEsol": -0.05, "rev-vdW-DF2": -0.09, "RPBE": -0.15}, {"member": "monolayer MoS₂", "r²SCAN+rVV10": -0.24, "PBEsol": -0.1, "rev-vdW-DF2": -0.3}, {"member": "monolayer WSe₂", "note": "A stack of 1 under which the substrate had torn or sheared, by over 0.8 Å, was 0.20 eV lower in r²SCAN+rVV10, and was set aside. Its own record lists doubts.", "r²SCAN+rVV10": -1.0, "PBEsol": -0.9, "rev-vdW-DF2": -1.13}, {"member": "monolayer WS₂", "r²SCAN+rVV10": -0.45, "PBEsol": -0.29, "rev-vdW-DF2": -0.5}], "agreement": {"margin": 0.04, "PBEsol against r²SCAN+rVV10": {"on_each_member's_sign": {"agree": 46, "disagree": 0, "too_close_to_tell": 4}, "on_each_pair's_order": {"agree": 1136, "disagree": 6, "too_close_to_tell": 83}, "mean_difference": 0.0188, "mean_absolute_difference_as_percent_of_the_mean_size": 8.8, "mean_absolute_difference_in_changes_between_members_as_percent_of_their_mean_size": 8.8}, "rev-vdW-DF2 against r²SCAN+rVV10": {"on_each_member's_sign": {"agree": 44, "disagree": 0, "too_close_to_tell": 6}, "on_each_pair's_order": {"agree": 1138, "disagree": 3, "too_close_to_tell": 84}, "mean_difference": -0.0062, "mean_absolute_difference_as_percent_of_the_mean_size": 10.5, "mean_absolute_difference_in_changes_between_members_as_percent_of_their_mean_size": 11.0}, "RPBE against r²SCAN+rVV10": {"on_each_member's_sign": {"agree": 41, "disagree": 0, "too_close_to_tell": 5}, "on_each_pair's_order": {"agree": 936, "disagree": 16, "too_close_to_tell": 83}, "mean_difference": -0.0333, "mean_absolute_difference_as_percent_of_the_mean_size": 16.2, "mean_absolute_difference_in_changes_between_members_as_percent_of_their_mean_size": 18.3}}}, {"quantity": "the first layer buried under the substrate's top one, over lying on it, in eV per atom", "methods_and_checks": ["Slab DFT in our DFT code, on pseudomorphic layers in the face's smallest cell, whose stacking r²SCAN+rVV10 chose and each method relaxed (VASP's values are single points). A negative first layer wets. This method missed our own mark against measurements. In r²SCAN+rVV10 the first layer's sign gave the observed growth in 29 of 35 pairs, and wrongly said 'wets' in 1 and 'does not wet' in 5, while guessing that metals alone are wetted gets 29. Most of the latter misses are cobalt's. Real growth needn't be in equilibrium, and no nitride or carbide was among those pairs. On twelve of their own faces, metals' layers, which should be zero, were within 0.04 eV of it (about 1% of their cohesive energies). The smallest cell can hold a layer that isn't stable. "], "members": [{"member": "Ag(100)", "r²SCAN+rVV10": -0.82, "PBEsol": -0.93, "rev-vdW-DF2": -0.88, "RPBE": -0.95}, {"member": "Ag(110)", "r²SCAN+rVV10": -0.83, "PBEsol": -0.99, "rev-vdW-DF2": -0.91, "RPBE": -0.82}, {"member": "Ag(111)", "r²SCAN+rVV10": -0.44, "PBEsol": -0.46, "rev-vdW-DF2": -0.46, "RPBE": -0.52}, {"member": "Al(100)", "r²SCAN+rVV10": -1.36, "PBEsol": -1.39, "rev-vdW-DF2": -1.36, "RPBE": -1.23}, {"member": "Al(110)", "r²SCAN+rVV10": -1.48, "PBEsol": -1.35, "rev-vdW-DF2": -1.25, "RPBE": -1.18}, {"member": "Al(111)", "r²SCAN+rVV10": -1.09, "PBEsol": -1.1, "rev-vdW-DF2": -1.08, "RPBE": -0.97}, {"member": "Au(100)", "r²SCAN+rVV10": -1.1, "PBEsol": -1.24, "rev-vdW-DF2": -1.18, "RPBE": -1.23}, {"member": "Au(110)", "note": "A stack of 1 under which the substrate had torn or sheared, by over 0.8 Å, was 0.07 eV lower in r²SCAN+rVV10, and was set aside. Its own record lists doubts.", "r²SCAN+rVV10": -0.88, "PBEsol": -0.99, "rev-vdW-DF2": -0.87, "RPBE": -0.79}, {"member": "Au(111)", "r²SCAN+rVV10": -0.67, "PBEsol": -0.71, "rev-vdW-DF2": -0.69, "RPBE": -0.73}, {"member": "Cu(100)", "note": "Its own record lists doubts.", "r²SCAN+rVV10": -0.34, "PBEsol": -0.36, "rev-vdW-DF2": -0.38, "RPBE": -0.45}, {"member": "Cu(110)", "r²SCAN+rVV10": -0.9, "PBEsol": -0.92, "rev-vdW-DF2": -0.91, "RPBE": -0.95}, {"member": "Cu(111)", "r²SCAN+rVV10": 0.02, "PBEsol": -0.01, "rev-vdW-DF2": -0.04, "RPBE": -0.07}, {"member": "Fe(100)", "r²SCAN+rVV10": -0.44, "PBEsol": -0.27, "rev-vdW-DF2": -0.27, "RPBE": -0.38}, {"member": "Hf(0001)", "note": "Its own record lists doubts.", "r²SCAN+rVV10": -1.03, "PBEsol": -0.92, "rev-vdW-DF2": -0.88, "RPBE": -0.83}, {"member": "Ir(100)", "r²SCAN+rVV10": -1.0, "PBEsol": -0.99, "rev-vdW-DF2": -0.98, "RPBE": -1.02}, {"member": "Ir(110)", "r²SCAN+rVV10": -0.57, "PBEsol": -0.6, "rev-vdW-DF2": -0.58, "RPBE": -0.6}, {"member": "Ir(111)", "r²SCAN+rVV10": -0.77, "PBEsol": -0.75, "rev-vdW-DF2": -0.75, "RPBE": -0.77}, {"member": "Mg(0001)", "r²SCAN+rVV10": -1.37, "PBEsol": -1.29, "rev-vdW-DF2": -1.24, "RPBE": -1.13}, {"member": "Mo(100)", "note": "Its own record lists doubts.", "r²SCAN+rVV10": -0.14, "PBEsol": -0.12, "rev-vdW-DF2": -0.09, "RPBE": -0.11}, {"member": "Mo(110)", "r²SCAN+rVV10": 0.05, "PBEsol": 0.08, "rev-vdW-DF2": 0.09, "RPBE": 0.09}, {"member": "Nb(100)", "r²SCAN+rVV10": -0.9, "PBEsol": -0.8, "rev-vdW-DF2": -0.74, "RPBE": -0.72}, {"member": "Nb(110)", "r²SCAN+rVV10": -0.57, "PBEsol": -0.51, "rev-vdW-DF2": -0.47, "RPBE": -0.44}, {"member": "Os(0001)", "r²SCAN+rVV10": -0.26, "PBEsol": -0.25, "rev-vdW-DF2": -0.26, "RPBE": -0.27}, {"member": "Pd(100)", "note": "Its own record lists doubts.", "r²SCAN+rVV10": -1.28, "PBEsol": -1.33, "rev-vdW-DF2": -1.29, "RPBE": -1.35}, {"member": "Pd(110)", "note": "Its own record lists doubts.", "r²SCAN+rVV10": -1.05, "PBEsol": -1.14, "rev-vdW-DF2": -1.08, "RPBE": -1.06}, {"member": "Pd(111)", "note": "Its own record lists doubts.", "r²SCAN+rVV10": -0.78, "PBEsol": -0.8, "rev-vdW-DF2": -0.8, "RPBE": -0.87}, {"member": "Pt(100)", "r²SCAN+rVV10": -1.57, "PBEsol": -1.56, "rev-vdW-DF2": -1.52, "RPBE": -1.56}, {"member": "Pt(110)", "note": "Its own record lists doubts.", "r²SCAN+rVV10": -0.97, "PBEsol": -1.03, "rev-vdW-DF2": -0.97, "RPBE": -0.97}, {"member": "Pt(111)", "note": "Its own record lists doubts.", "r²SCAN+rVV10": -0.89, "PBEsol": -0.9, "rev-vdW-DF2": -0.89, "RPBE": -0.93}, {"member": "Rh(100)", "r²SCAN+rVV10": -1.13, "PBEsol": -1.09, "rev-vdW-DF2": -1.08, "RPBE": -1.16}, {"member": "Rh(110)", "note": "Its own record lists doubts.", "r²SCAN+rVV10": -0.86, "PBEsol": -0.86, "rev-vdW-DF2": -0.83, "RPBE": -0.86}, {"member": "Rh(111)", "note": "Its own record lists doubts.", "r²SCAN+rVV10": -0.72, "PBEsol": -0.7, "rev-vdW-DF2": -0.7, "RPBE": -0.74}, {"member": "Ta(100)", "r²SCAN+rVV10": -0.78, "PBEsol": -0.69, "rev-vdW-DF2": -0.64, "RPBE": -0.61}, {"member": "Ta(110)", "r²SCAN+rVV10": -0.45, "PBEsol": -0.42, "rev-vdW-DF2": -0.39, "RPBE": -0.35}, {"member": "Ti(0001)", "note": "Its own record lists doubts.", "r²SCAN+rVV10": -0.71, "PBEsol": -0.63, "rev-vdW-DF2": -0.6, "RPBE": -0.54}, {"member": "V(100)", "note": "Its own record lists doubts.", "r²SCAN+rVV10": -0.97, "PBEsol": -0.72, "rev-vdW-DF2": -0.65, "RPBE": -0.73}, {"member": "V(110)", "note": "Its own record lists doubts.", "r²SCAN+rVV10": -0.19, "PBEsol": -0.15, "rev-vdW-DF2": -0.14, "RPBE": -0.14}, {"member": "W(100)", "note": "Its own record lists doubts.", "r²SCAN+rVV10": 0.37, "PBEsol": 0.33, "rev-vdW-DF2": 0.34, "RPBE": 0.36}, {"member": "W(110)", "r²SCAN+rVV10": 0.26, "PBEsol": 0.25, "rev-vdW-DF2": 0.26, "RPBE": 0.27}, {"member": "Zr(0001)", "note": "Its own record lists doubts.", "r²SCAN+rVV10": -1.15, "PBEsol": -1.0, "rev-vdW-DF2": -0.95, "RPBE": -0.89}], "agreement": {"margin": 0.04, "PBEsol against r²SCAN+rVV10": {"on_each_member's_sign": {"agree": 39, "disagree": 0, "too_close_to_tell": 1}, "on_each_pair's_order": {"agree": 695, "disagree": 20, "too_close_to_tell": 65}, "mean_difference": 0.0112, "mean_absolute_difference_as_percent_of_the_mean_size": 7.9, "mean_absolute_difference_in_changes_between_members_as_percent_of_their_mean_size": 17.9}, "rev-vdW-DF2 against r²SCAN+rVV10": {"on_each_member's_sign": {"agree": 39, "disagree": 0, "too_close_to_tell": 1}, "on_each_pair's_order": {"agree": 693, "disagree": 22, "too_close_to_tell": 65}, "mean_difference": 0.0413, "mean_absolute_difference_as_percent_of_the_mean_size": 8.3, "mean_absolute_difference_in_changes_between_members_as_percent_of_their_mean_size": 18.4}, "RPBE against r²SCAN+rVV10": {"on_each_member's_sign": {"agree": 39, "disagree": 0, "too_close_to_tell": 1}, "on_each_pair's_order": {"agree": 669, "disagree": 38, "too_close_to_tell": 73}, "mean_difference": 0.039, "mean_absolute_difference_as_percent_of_the_mean_size": 11.3, "mean_absolute_difference_in_changes_between_members_as_percent_of_their_mean_size": 24.9}}}]}